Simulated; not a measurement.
{"series": "Thermal ALD from RhCp(CO)2 and H2", "what_changes": "the film or its face", "about": "These values are gathered from the members' own records, and the series may have further members that aren't given here. A pair of members is compared in the methods that have both. The methods disagree on it if two put it in opposite orders, each by more than any stated margin, and it's otherwise too close to tell if one is within that margin. Signs are counted likewise. A percentage is null where the mean size is within the margin. Agreement between methods doesn't show that they're right.", "quantities": [{"quantity": "the lowest temperature at which the film grows, limited or not, in K", "methods_and_checks": ["Our own mean-field simulations of thermal ALD on one face of the film, every 25 °C from 50 to 650 °C, with rate constants from plane-wave DFT: rev-vdW-DF2's structures and vibrations, and each functional's single points. Doses are 10 Pa of the precursor for 2 s and 100 Pa of each co-reactant for 10 s. optB88-vdW is close kin to rev-vdW-DF2, and RPBE has no dispersion, which can give a molecule a false barrier to landing. The model has only the film's own surface and buries free carbon only where a quantity says so, so it can miss the decomposition that ends a real window. It assumes that by-products never return, so that an uphill cycle can run, that a dose of Si or B limits itself, and that just one layer of a compound film can react in a cycle, and mixes freely. It also assumes that H and a co-reactant's own species don't crowd the precursor's, though in DFT's layers they do. Many windows rest on that, so a note gives rev-vdW-DF2's value with shared crowding where it differs. Each cycle has its own list of steps, whose choice can change a carbon-bearing precursor's growth hundreds of times, and decide whether there is any. A full layer can jam, since a step's products need their whole size in it, which can give a false lack of growth. Growth can be very sensitive to those sizes: making one residue 7% smaller cut one cycle's a hundredfold, and giving fragments that differ only in H their own sizes, in place of one, moved some onsets by over 200 K, in several functionals alike. Growth counts as the film's where it's near its composition, the precursor doesn't go on depositing with its residues, and no one foreign solid stays favoured, with over one atom a nm² of its foreign elements on the face, through all the doses (in unlimited growth, the precursor's) of the last cycle, or of most of the last ones where they swing. One usually is after some dose, so a real film may be impure. Growth doesn't count as self-limited where a longer dose of the precursor, or of a co-reactant with Al or Zn, was found to raise the deposit steeply, to several layers. All four functionals put every checked deposition from a halide, a carbonyl or RuO4 too far uphill, by about half of its enthalpy's mean size, so a lack of growth, or etching, may be false even where they agree. This model missed our pass mark against published processes (70% of each outcome right, and temperatures within 50 K, better than guessing their median and 75% in order). So did an earlier version, whose cases guided its changes. It ran at its own doses, on flat faces, and is fitted to no case, but wasn't built blind to any. Growth counted, self-limited or not, at any temperature that the paper tried, unless one foreign solid stayed favoured. The figures are rev-vdW-DF2's. Its new cases are too few for a pass. Of 6 processes that grew the metal, it grew it in 3, but all of those are just old cases with one more dose. In 6 that grew an oxide or a nitride, it grew no metal, but nothing else either. For 7 precursors, its temperatures of decomposition were a mean 219 K from the published ones (42% of the absolute temperature; +162 K with its sign), or 120 K (23%; +40 K) if their carbon can become graphite, against 85 K for guessing their median. Many of the published ones are only upper bounds, and one is disputed. On the old cases, which are no test of the changes, it grew the metal in 19 of the 24 that did (RPBE in 4, and rev-vdW-DF2 in 2 if every adsorbate crowds every other), and wrongly in 3 of the 11 that didn't. It was off by 78 K (16%; +58 K) in 18 lowest reported temperatures of growth, against 47 K for guessing, and by 267 K (50%; +255 K) in 8 of decomposition, or 126 K (24%; +37 K) with graphite, against 86 K. Temperatures outside 50 to 650 °C count as those ends, and without graphite 9 of the 15 precursors didn't decompose below 650 °C. Most of the processes that grew the metal burn the ligands of Ru, Rh or Ir, and none confirms the model's growth from a chloride, or of a silicide or an aluminide. The model also missed our pass mark on published processes for Co, Cu, Ni, Pt, W and four nitrides, with no silicide or aluminide among them. They were listed beforehand, but the model was then changed after runs on closely related cycles, and a few weren't calculated. In rev-vdW-DF2 it grew the metal in 13 of 15 that did (7 if every adsorbate crowds every other, and 4 in RPBE), though two of those were only a Cu precursor's own decomposition. The count stayed at 13 until more of nitrogen's steps were added, which made it 14, but that came after these results had been seen, so the gain is no test. It grew the metal in just 2 of 12 more that had been set aside as poorer tests. It grew a conducting nitride in 2 of 10 that did, and only from 450 °C. Of 28 that gave an oxide, another nitride or nothing, it wrongly grew the conductor in 11 (4 with that crowding), and nothing in 14. With O₂ or O₃ as the only co-reactant, all 12 processes of Co, Cu, Ni and W really gave oxides, but it gave the metal in 7. It was off by a mean 122 K (23% of the absolute temperature; +89 K with its sign) in 11 lowest reported temperatures of growth, most of all on the nitrides, against 79 K for guessing their median. In 11 temperatures of decomposition, many only bounds and none on Cu or Ni, it was off by 264 K (51%; +264 K), or 135 K (26%; +84 K) with graphite, against 66 K. Those figures count as 650 °C the 2 that didn't grow below that, and the 7 that didn't decompose (1 with graphite)."], "members": [{"member": "Rh(100)", "note": "Perhaps lower in RPBE. With shared crowding, 873 K. At 350 °C rev-vdW-DF2 favours solid C after RhCp(CO)2, by 1.06 eV an atom. The model keeps such atoms on top, for another dose to remove, so a real film may be less pure, or that solid. As the precursor lands, a ligand already lets go of much of its hold on the metal, so its binding includes that, and its first barriers aren't those of the whole molecule. Whether a search finds such a form is partly chance, and can make similar precursors' binding differ by over 2 eV. The precursor's carbon has no sink in the model's main runs, so any that stays shuts the face, and limits the growth by assumption. A lack of deposition by the precursor alone, or a window's upper end, is therefore no sign that it's stable. In the other limit, if its carbon can also become graphite with no barrier, which may be too easy, the precursor alone first goes on depositing at 250 °C in rev-vdW-DF2. Only bare C atoms and chains become graphite, so any other fragments can jam the face, and delay that by over 100 K. ", "rev-vdW-DF2": 373.0, "r²SCAN+rVV10": 398.0, "optB88-vdW": 348.0, "RPBE": 323.0}, {"member": "Rh(111)", "note": "With shared crowding, 598 K. The cycles already deposit from 373 K in optB88-vdW (solid C), and only the favouring of that solid keeps this from counting. How much of it would form wasn't calculated. At 350 °C rev-vdW-DF2 favours solid C after RhCp(CO)2, by 1.09 eV an atom. The model keeps such atoms on top, for another dose to remove, so a real film may be less pure, or that solid. The precursor's carbon has no sink in the model's main runs, so any that stays shuts the face, and limits the growth by assumption. A lack of deposition by the precursor alone, or a window's upper end, is therefore no sign that it's stable. In the other limit, if its carbon can also become graphite with no barrier, which may be too easy, the precursor alone first goes on depositing at 400 °C in rev-vdW-DF2. Only bare C atoms and chains become graphite, so any other fragments can jam the face, and delay that by over 100 K. ", "rev-vdW-DF2": 373.0, "r²SCAN+rVV10": 423.0, "optB88-vdW": 598.0, "RPBE": 348.0}, {"member": "Rh(211)", "note": "Perhaps lower in RPBE. With shared crowding, 323 K. The cycles already deposit from 548 K in rev-vdW-DF2 (solid C) and 523 K in optB88-vdW (solid C), and only the favouring of that solid keeps this from counting. How much of it would form wasn't calculated. At 350 °C rev-vdW-DF2 favours solid C after RhCp(CO)2, by 1.16 eV an atom. The model keeps such atoms on top, for another dose to remove, so a real film may be less pure, or that solid. In the model all sites are alike, and each fragment and top has the best place that was found, so on this face every site can act as the step's edge, and the terraces have no paths of their own. As the precursor lands, a ligand already lets go of much of its hold on the metal, so its binding includes that, and its first barriers aren't those of the whole molecule. Whether a search finds such a form is partly chance, and can make similar precursors' binding differ by over 2 eV. The precursor's carbon has no sink in the model's main runs, so any that stays shuts the face, and limits the growth by assumption. A lack of deposition by the precursor alone, or a window's upper end, is therefore no sign that it's stable. In the other limit, if its carbon can also become graphite with no barrier, which may be too easy, the precursor alone first goes on depositing at 350 °C in rev-vdW-DF2. Only bare C atoms and chains become graphite, so any other fragments can jam the face, and delay that by over 100 K. At 325 °C in r²SCAN+rVV10 the cycles don't settle, but swing, and their mean is given. Such swings need the model's uniform layer, and may not be real.", "rev-vdW-DF2": 573.0, "r²SCAN+rVV10": 548.0, "optB88-vdW": 573.0, "RPBE": 323.0}], "agreement": {"margin": 25.0, "all methods but RPBE": {"on_each_member's_sign": {"agree": 3, "disagree": 0}, "on_each_pair's_order": {"agree": 1, "disagree": 0, "too_close_to_tell": 2}}, "all methods": {"on_each_member's_sign": {"agree": 3, "disagree": 0}, "on_each_pair's_order": {"agree": 0, "disagree": 0, "too_close_to_tell": 3}}, "r²SCAN+rVV10 against rev-vdW-DF2": {"on_each_member's_sign": {"agree": 3, "disagree": 0}, "on_each_pair's_order": {"agree": 2, "disagree": 0, "too_close_to_tell": 1}, "mean_difference": 16.7, "mean_absolute_difference_as_percent_of_the_mean_size": 7.6, "mean_absolute_difference_in_changes_between_members_as_percent_of_their_mean_size": 37.5}, "optB88-vdW against rev-vdW-DF2": {"on_each_member's_sign": {"agree": 3, "disagree": 0}, "on_each_pair's_order": {"agree": 1, "disagree": 0, "too_close_to_tell": 2}, "mean_difference": 66.7, "mean_absolute_difference_as_percent_of_the_mean_size": 19.0, "mean_absolute_difference_in_changes_between_members_as_percent_of_their_mean_size": 125.0}, "RPBE against rev-vdW-DF2": {"on_each_member's_sign": {"agree": 3, "disagree": 0}, "on_each_pair's_order": {"agree": 0, "disagree": 0, "too_close_to_tell": 3}, "mean_difference": -108.0, "mean_absolute_difference_as_percent_of_the_mean_size": 24.6, "mean_absolute_difference_in_changes_between_members_as_percent_of_their_mean_size": 112.5}}}, {"quantity": "the lowest temperature at which one dose of the precursor by itself leaves a C atom a nm² in broken ligands, in K", "methods_and_checks": ["Our own mean-field simulations of thermal ALD on one face of the film, every 25 °C from 50 to 650 °C, with rate constants from plane-wave DFT: rev-vdW-DF2's structures and vibrations, and each functional's single points. Doses are 10 Pa of the precursor for 2 s and 100 Pa of each co-reactant for 10 s. optB88-vdW is close kin to rev-vdW-DF2, and RPBE has no dispersion, which can give a molecule a false barrier to landing. The model has only the film's own surface and buries free carbon only where a quantity says so, so it can miss the decomposition that ends a real window. It assumes that by-products never return, so that an uphill cycle can run, that a dose of Si or B limits itself, and that just one layer of a compound film can react in a cycle, and mixes freely. It also assumes that H and a co-reactant's own species don't crowd the precursor's, though in DFT's layers they do. Many windows rest on that, so a note gives rev-vdW-DF2's value with shared crowding where it differs. Each cycle has its own list of steps, whose choice can change a carbon-bearing precursor's growth hundreds of times, and decide whether there is any. A full layer can jam, since a step's products need their whole size in it, which can give a false lack of growth. Growth can be very sensitive to those sizes: making one residue 7% smaller cut one cycle's a hundredfold, and giving fragments that differ only in H their own sizes, in place of one, moved some onsets by over 200 K, in several functionals alike. Growth counts as the film's where it's near its composition, the precursor doesn't go on depositing with its residues, and no one foreign solid stays favoured, with over one atom a nm² of its foreign elements on the face, through all the doses (in unlimited growth, the precursor's) of the last cycle, or of most of the last ones where they swing. One usually is after some dose, so a real film may be impure. Growth doesn't count as self-limited where a longer dose of the precursor, or of a co-reactant with Al or Zn, was found to raise the deposit steeply, to several layers. All four functionals put every checked deposition from a halide, a carbonyl or RuO4 too far uphill, by about half of its enthalpy's mean size, so a lack of growth, or etching, may be false even where they agree. This model missed our pass mark against published processes (70% of each outcome right, and temperatures within 50 K, better than guessing their median and 75% in order). So did an earlier version, whose cases guided its changes. It ran at its own doses, on flat faces, and is fitted to no case, but wasn't built blind to any. Growth counted, self-limited or not, at any temperature that the paper tried, unless one foreign solid stayed favoured. The figures are rev-vdW-DF2's. Its new cases are too few for a pass. Of 6 processes that grew the metal, it grew it in 3, but all of those are just old cases with one more dose. In 6 that grew an oxide or a nitride, it grew no metal, but nothing else either. For 7 precursors, its temperatures of decomposition were a mean 219 K from the published ones (42% of the absolute temperature; +162 K with its sign), or 120 K (23%; +40 K) if their carbon can become graphite, against 85 K for guessing their median. Many of the published ones are only upper bounds, and one is disputed. On the old cases, which are no test of the changes, it grew the metal in 19 of the 24 that did (RPBE in 4, and rev-vdW-DF2 in 2 if every adsorbate crowds every other), and wrongly in 3 of the 11 that didn't. It was off by 78 K (16%; +58 K) in 18 lowest reported temperatures of growth, against 47 K for guessing, and by 267 K (50%; +255 K) in 8 of decomposition, or 126 K (24%; +37 K) with graphite, against 86 K. Temperatures outside 50 to 650 °C count as those ends, and without graphite 9 of the 15 precursors didn't decompose below 650 °C. Most of the processes that grew the metal burn the ligands of Ru, Rh or Ir, and none confirms the model's growth from a chloride, or of a silicide or an aluminide. The model also missed our pass mark on published processes for Co, Cu, Ni, Pt, W and four nitrides, with no silicide or aluminide among them. They were listed beforehand, but the model was then changed after runs on closely related cycles, and a few weren't calculated. In rev-vdW-DF2 it grew the metal in 13 of 15 that did (7 if every adsorbate crowds every other, and 4 in RPBE), though two of those were only a Cu precursor's own decomposition. The count stayed at 13 until more of nitrogen's steps were added, which made it 14, but that came after these results had been seen, so the gain is no test. It grew the metal in just 2 of 12 more that had been set aside as poorer tests. It grew a conducting nitride in 2 of 10 that did, and only from 450 °C. Of 28 that gave an oxide, another nitride or nothing, it wrongly grew the conductor in 11 (4 with that crowding), and nothing in 14. With O₂ or O₃ as the only co-reactant, all 12 processes of Co, Cu, Ni and W really gave oxides, but it gave the metal in 7. It was off by a mean 122 K (23% of the absolute temperature; +89 K with its sign) in 11 lowest reported temperatures of growth, most of all on the nitrides, against 79 K for guessing their median. In 11 temperatures of decomposition, many only bounds and none on Cu or Ni, it was off by 264 K (51%; +264 K), or 135 K (26%; +84 K) with graphite, against 66 K. Those figures count as 650 °C the 2 that didn't grow below that, and the 7 that didn't decompose (1 with graphite)."], "members": [{"member": "Rh(100)", "note": "Perhaps lower in rev-vdW-DF2 and RPBE. As the precursor lands, a ligand already lets go of much of its hold on the metal, so its binding includes that, and its first barriers aren't those of the whole molecule. Whether a search finds such a form is partly chance, and can make similar precursors' binding differ by over 2 eV. The precursor's carbon has no sink in the model's main runs, so any that stays shuts the face, and limits the growth by assumption. A lack of deposition by the precursor alone, or a window's upper end, is therefore no sign that it's stable. In the other limit, if its carbon can also become graphite with no barrier, which may be too easy, the precursor alone first goes on depositing at 250 °C in rev-vdW-DF2. Only bare C atoms and chains become graphite, so any other fragments can jam the face, and delay that by over 100 K.", "rev-vdW-DF2": 323.0, "r²SCAN+rVV10": 348.0, "optB88-vdW": 348.0, "RPBE": 323.0}, {"member": "Rh(111)", "note": "With shared crowding, 373 K. The precursor's carbon has no sink in the model's main runs, so any that stays shuts the face, and limits the growth by assumption. A lack of deposition by the precursor alone, or a window's upper end, is therefore no sign that it's stable. In the other limit, if its carbon can also become graphite with no barrier, which may be too easy, the precursor alone first goes on depositing at 400 °C in rev-vdW-DF2. Only bare C atoms and chains become graphite, so any other fragments can jam the face, and delay that by over 100 K.", "rev-vdW-DF2": 348.0, "r²SCAN+rVV10": 348.0, "optB88-vdW": 373.0, "RPBE": 373.0}, {"member": "Rh(211)", "note": "Perhaps lower in rev-vdW-DF2, r²SCAN+rVV10 and optB88-vdW. In the model all sites are alike, and each fragment and top has the best place that was found, so on this face every site can act as the step's edge, and the terraces have no paths of their own. As the precursor lands, a ligand already lets go of much of its hold on the metal, so its binding includes that, and its first barriers aren't those of the whole molecule. Whether a search finds such a form is partly chance, and can make similar precursors' binding differ by over 2 eV. The precursor's carbon has no sink in the model's main runs, so any that stays shuts the face, and limits the growth by assumption. A lack of deposition by the precursor alone, or a window's upper end, is therefore no sign that it's stable. In the other limit, if its carbon can also become graphite with no barrier, which may be too easy, the precursor alone first goes on depositing at 350 °C in rev-vdW-DF2. Only bare C atoms and chains become graphite, so any other fragments can jam the face, and delay that by over 100 K.", "rev-vdW-DF2": 323.0, "r²SCAN+rVV10": 323.0, "optB88-vdW": 323.0, "RPBE": 373.0}], "agreement": {"margin": 25.0, "all methods but RPBE": {"on_each_member's_sign": {"agree": 3, "disagree": 0}, "on_each_pair's_order": {"agree": 0, "disagree": 0, "too_close_to_tell": 3}}, "all methods": {"on_each_member's_sign": {"agree": 3, "disagree": 0}, "on_each_pair's_order": {"agree": 0, "disagree": 0, "too_close_to_tell": 3}}, "r²SCAN+rVV10 against rev-vdW-DF2": {"on_each_member's_sign": {"agree": 3, "disagree": 0}, "on_each_pair's_order": {"agree": 0, "disagree": 0, "too_close_to_tell": 3}, "mean_difference": 8.33, "mean_absolute_difference_as_percent_of_the_mean_size": 2.5, "mean_absolute_difference_in_changes_between_members_as_percent_of_their_mean_size": null}, "optB88-vdW against rev-vdW-DF2": {"on_each_member's_sign": {"agree": 3, "disagree": 0}, "on_each_pair's_order": {"agree": 0, "disagree": 0, "too_close_to_tell": 3}, "mean_difference": 16.7, "mean_absolute_difference_as_percent_of_the_mean_size": 5.0, "mean_absolute_difference_in_changes_between_members_as_percent_of_their_mean_size": null}, "RPBE against rev-vdW-DF2": {"on_each_member's_sign": {"agree": 3, "disagree": 0}, "on_each_pair's_order": {"agree": 0, "disagree": 0, "too_close_to_tell": 3}, "mean_difference": 25.0, "mean_absolute_difference_as_percent_of_the_mean_size": 7.5, "mean_absolute_difference_in_changes_between_members_as_percent_of_their_mean_size": null}}}, {"quantity": "the lowest temperature at which the precursor by itself goes on depositing if its carbon can also become graphite with no barrier, in K", "methods_and_checks": ["Our own mean-field simulations of thermal ALD on one face of the film, every 25 °C from 50 to 650 °C, with rate constants from plane-wave DFT: rev-vdW-DF2's structures and vibrations, and each functional's single points. Doses are 10 Pa of the precursor for 2 s and 100 Pa of each co-reactant for 10 s. optB88-vdW is close kin to rev-vdW-DF2, and RPBE has no dispersion, which can give a molecule a false barrier to landing. The model has only the film's own surface and buries free carbon only where a quantity says so, so it can miss the decomposition that ends a real window. It assumes that by-products never return, so that an uphill cycle can run, that a dose of Si or B limits itself, and that just one layer of a compound film can react in a cycle, and mixes freely. It also assumes that H and a co-reactant's own species don't crowd the precursor's, though in DFT's layers they do. Many windows rest on that, so a note gives rev-vdW-DF2's value with shared crowding where it differs. Each cycle has its own list of steps, whose choice can change a carbon-bearing precursor's growth hundreds of times, and decide whether there is any. A full layer can jam, since a step's products need their whole size in it, which can give a false lack of growth. Growth can be very sensitive to those sizes: making one residue 7% smaller cut one cycle's a hundredfold, and giving fragments that differ only in H their own sizes, in place of one, moved some onsets by over 200 K, in several functionals alike. Growth counts as the film's where it's near its composition, the precursor doesn't go on depositing with its residues, and no one foreign solid stays favoured, with over one atom a nm² of its foreign elements on the face, through all the doses (in unlimited growth, the precursor's) of the last cycle, or of most of the last ones where they swing. One usually is after some dose, so a real film may be impure. Growth doesn't count as self-limited where a longer dose of the precursor, or of a co-reactant with Al or Zn, was found to raise the deposit steeply, to several layers. All four functionals put every checked deposition from a halide, a carbonyl or RuO4 too far uphill, by about half of its enthalpy's mean size, so a lack of growth, or etching, may be false even where they agree. This model missed our pass mark against published processes (70% of each outcome right, and temperatures within 50 K, better than guessing their median and 75% in order). So did an earlier version, whose cases guided its changes. It ran at its own doses, on flat faces, and is fitted to no case, but wasn't built blind to any. Growth counted, self-limited or not, at any temperature that the paper tried, unless one foreign solid stayed favoured. The figures are rev-vdW-DF2's. Its new cases are too few for a pass. Of 6 processes that grew the metal, it grew it in 3, but all of those are just old cases with one more dose. In 6 that grew an oxide or a nitride, it grew no metal, but nothing else either. For 7 precursors, its temperatures of decomposition were a mean 219 K from the published ones (42% of the absolute temperature; +162 K with its sign), or 120 K (23%; +40 K) if their carbon can become graphite, against 85 K for guessing their median. Many of the published ones are only upper bounds, and one is disputed. On the old cases, which are no test of the changes, it grew the metal in 19 of the 24 that did (RPBE in 4, and rev-vdW-DF2 in 2 if every adsorbate crowds every other), and wrongly in 3 of the 11 that didn't. It was off by 78 K (16%; +58 K) in 18 lowest reported temperatures of growth, against 47 K for guessing, and by 267 K (50%; +255 K) in 8 of decomposition, or 126 K (24%; +37 K) with graphite, against 86 K. Temperatures outside 50 to 650 °C count as those ends, and without graphite 9 of the 15 precursors didn't decompose below 650 °C. Most of the processes that grew the metal burn the ligands of Ru, Rh or Ir, and none confirms the model's growth from a chloride, or of a silicide or an aluminide. The model also missed our pass mark on published processes for Co, Cu, Ni, Pt, W and four nitrides, with no silicide or aluminide among them. They were listed beforehand, but the model was then changed after runs on closely related cycles, and a few weren't calculated. In rev-vdW-DF2 it grew the metal in 13 of 15 that did (7 if every adsorbate crowds every other, and 4 in RPBE), though two of those were only a Cu precursor's own decomposition. The count stayed at 13 until more of nitrogen's steps were added, which made it 14, but that came after these results had been seen, so the gain is no test. It grew the metal in just 2 of 12 more that had been set aside as poorer tests. It grew a conducting nitride in 2 of 10 that did, and only from 450 °C. Of 28 that gave an oxide, another nitride or nothing, it wrongly grew the conductor in 11 (4 with that crowding), and nothing in 14. With O₂ or O₃ as the only co-reactant, all 12 processes of Co, Cu, Ni and W really gave oxides, but it gave the metal in 7. It was off by a mean 122 K (23% of the absolute temperature; +89 K with its sign) in 11 lowest reported temperatures of growth, most of all on the nitrides, against 79 K for guessing their median. In 11 temperatures of decomposition, many only bounds and none on Cu or Ni, it was off by 264 K (51%; +264 K), or 135 K (26%; +84 K) with graphite, against 66 K. Those figures count as 650 °C the 2 that didn't grow below that, and the 7 that didn't decompose (1 with graphite)."], "members": [{"member": "Rh(100)", "note": "As the precursor lands, a ligand already lets go of much of its hold on the metal, so its binding includes that, and its first barriers aren't those of the whole molecule. Whether a search finds such a form is partly chance, and can make similar precursors' binding differ by over 2 eV. The precursor's carbon has no sink in the model's main runs, so any that stays shuts the face, and limits the growth by assumption. A lack of deposition by the precursor alone, or a window's upper end, is therefore no sign that it's stable. In the other limit, if its carbon can also become graphite with no barrier, which may be too easy, the precursor alone first goes on depositing at 250 °C in rev-vdW-DF2. Only bare C atoms and chains become graphite, so any other fragments can jam the face, and delay that by over 100 K.", "rev-vdW-DF2": 523.0, "r²SCAN+rVV10": 548.0, "optB88-vdW": 498.0, "RPBE": 498.0}, {"member": "Rh(111)", "note": "The precursor's carbon has no sink in the model's main runs, so any that stays shuts the face, and limits the growth by assumption. A lack of deposition by the precursor alone, or a window's upper end, is therefore no sign that it's stable. In the other limit, if its carbon can also become graphite with no barrier, which may be too easy, the precursor alone first goes on depositing at 400 °C in rev-vdW-DF2. Only bare C atoms and chains become graphite, so any other fragments can jam the face, and delay that by over 100 K.", "rev-vdW-DF2": 673.0, "r²SCAN+rVV10": 673.0, "optB88-vdW": 673.0, "RPBE": 598.0}, {"member": "Rh(211)", "note": "With shared crowding, 498 K. In the model all sites are alike, and each fragment and top has the best place that was found, so on this face every site can act as the step's edge, and the terraces have no paths of their own. As the precursor lands, a ligand already lets go of much of its hold on the metal, so its binding includes that, and its first barriers aren't those of the whole molecule. Whether a search finds such a form is partly chance, and can make similar precursors' binding differ by over 2 eV. The precursor's carbon has no sink in the model's main runs, so any that stays shuts the face, and limits the growth by assumption. A lack of deposition by the precursor alone, or a window's upper end, is therefore no sign that it's stable. In the other limit, if its carbon can also become graphite with no barrier, which may be too easy, the precursor alone first goes on depositing at 350 °C in rev-vdW-DF2. Only bare C atoms and chains become graphite, so any other fragments can jam the face, and delay that by over 100 K.", "rev-vdW-DF2": 623.0, "r²SCAN+rVV10": 673.0, "optB88-vdW": 623.0, "RPBE": 573.0}], "agreement": {"margin": 25.0, "all methods but RPBE": {"on_each_member's_sign": {"agree": 3, "disagree": 0}, "on_each_pair's_order": {"agree": 2, "disagree": 0, "too_close_to_tell": 1}}, "all methods": {"on_each_member's_sign": {"agree": 3, "disagree": 0}, "on_each_pair's_order": {"agree": 2, "disagree": 0, "too_close_to_tell": 1}}, "r²SCAN+rVV10 against rev-vdW-DF2": {"on_each_member's_sign": {"agree": 3, "disagree": 0}, "on_each_pair's_order": {"agree": 2, "disagree": 0, "too_close_to_tell": 1}, "mean_difference": 25.0, "mean_absolute_difference_as_percent_of_the_mean_size": 4.1, "mean_absolute_difference_in_changes_between_members_as_percent_of_their_mean_size": 33.3}, "optB88-vdW against rev-vdW-DF2": {"on_each_member's_sign": {"agree": 3, "disagree": 0}, "on_each_pair's_order": {"agree": 3, "disagree": 0}, "mean_difference": -8.33, "mean_absolute_difference_as_percent_of_the_mean_size": 1.4, "mean_absolute_difference_in_changes_between_members_as_percent_of_their_mean_size": 16.7}, "RPBE against rev-vdW-DF2": {"on_each_member's_sign": {"agree": 3, "disagree": 0}, "on_each_pair's_order": {"agree": 2, "disagree": 0, "too_close_to_tell": 1}, "mean_difference": -50.0, "mean_absolute_difference_as_percent_of_the_mean_size": 8.2, "mean_absolute_difference_in_changes_between_members_as_percent_of_their_mean_size": 33.3}}}, {"quantity": "the width of the film's window of self-limited growth up to 400 °C, in K (25 for each temperature in it)", "methods_and_checks": ["Our own mean-field simulations of thermal ALD on one face of the film, every 25 °C from 50 to 650 °C, with rate constants from plane-wave DFT: rev-vdW-DF2's structures and vibrations, and each functional's single points. Doses are 10 Pa of the precursor for 2 s and 100 Pa of each co-reactant for 10 s. optB88-vdW is close kin to rev-vdW-DF2, and RPBE has no dispersion, which can give a molecule a false barrier to landing. The model has only the film's own surface and buries free carbon only where a quantity says so, so it can miss the decomposition that ends a real window. It assumes that by-products never return, so that an uphill cycle can run, that a dose of Si or B limits itself, and that just one layer of a compound film can react in a cycle, and mixes freely. It also assumes that H and a co-reactant's own species don't crowd the precursor's, though in DFT's layers they do. Many windows rest on that, so a note gives rev-vdW-DF2's value with shared crowding where it differs. Each cycle has its own list of steps, whose choice can change a carbon-bearing precursor's growth hundreds of times, and decide whether there is any. A full layer can jam, since a step's products need their whole size in it, which can give a false lack of growth. Growth can be very sensitive to those sizes: making one residue 7% smaller cut one cycle's a hundredfold, and giving fragments that differ only in H their own sizes, in place of one, moved some onsets by over 200 K, in several functionals alike. Growth counts as the film's where it's near its composition, the precursor doesn't go on depositing with its residues, and no one foreign solid stays favoured, with over one atom a nm² of its foreign elements on the face, through all the doses (in unlimited growth, the precursor's) of the last cycle, or of most of the last ones where they swing. One usually is after some dose, so a real film may be impure. Growth doesn't count as self-limited where a longer dose of the precursor, or of a co-reactant with Al or Zn, was found to raise the deposit steeply, to several layers. All four functionals put every checked deposition from a halide, a carbonyl or RuO4 too far uphill, by about half of its enthalpy's mean size, so a lack of growth, or etching, may be false even where they agree. This model missed our pass mark against published processes (70% of each outcome right, and temperatures within 50 K, better than guessing their median and 75% in order). So did an earlier version, whose cases guided its changes. It ran at its own doses, on flat faces, and is fitted to no case, but wasn't built blind to any. Growth counted, self-limited or not, at any temperature that the paper tried, unless one foreign solid stayed favoured. The figures are rev-vdW-DF2's. Its new cases are too few for a pass. Of 6 processes that grew the metal, it grew it in 3, but all of those are just old cases with one more dose. In 6 that grew an oxide or a nitride, it grew no metal, but nothing else either. For 7 precursors, its temperatures of decomposition were a mean 219 K from the published ones (42% of the absolute temperature; +162 K with its sign), or 120 K (23%; +40 K) if their carbon can become graphite, against 85 K for guessing their median. Many of the published ones are only upper bounds, and one is disputed. On the old cases, which are no test of the changes, it grew the metal in 19 of the 24 that did (RPBE in 4, and rev-vdW-DF2 in 2 if every adsorbate crowds every other), and wrongly in 3 of the 11 that didn't. It was off by 78 K (16%; +58 K) in 18 lowest reported temperatures of growth, against 47 K for guessing, and by 267 K (50%; +255 K) in 8 of decomposition, or 126 K (24%; +37 K) with graphite, against 86 K. Temperatures outside 50 to 650 °C count as those ends, and without graphite 9 of the 15 precursors didn't decompose below 650 °C. Most of the processes that grew the metal burn the ligands of Ru, Rh or Ir, and none confirms the model's growth from a chloride, or of a silicide or an aluminide. The model also missed our pass mark on published processes for Co, Cu, Ni, Pt, W and four nitrides, with no silicide or aluminide among them. They were listed beforehand, but the model was then changed after runs on closely related cycles, and a few weren't calculated. In rev-vdW-DF2 it grew the metal in 13 of 15 that did (7 if every adsorbate crowds every other, and 4 in RPBE), though two of those were only a Cu precursor's own decomposition. The count stayed at 13 until more of nitrogen's steps were added, which made it 14, but that came after these results had been seen, so the gain is no test. It grew the metal in just 2 of 12 more that had been set aside as poorer tests. It grew a conducting nitride in 2 of 10 that did, and only from 450 °C. Of 28 that gave an oxide, another nitride or nothing, it wrongly grew the conductor in 11 (4 with that crowding), and nothing in 14. With O₂ or O₃ as the only co-reactant, all 12 processes of Co, Cu, Ni and W really gave oxides, but it gave the metal in 7. It was off by a mean 122 K (23% of the absolute temperature; +89 K with its sign) in 11 lowest reported temperatures of growth, most of all on the nitrides, against 79 K for guessing their median. In 11 temperatures of decomposition, many only bounds and none on Cu or Ni, it was off by 264 K (51%; +264 K), or 135 K (26%; +84 K) with graphite, against 66 K. Those figures count as 650 °C the 2 that didn't grow below that, and the 7 that didn't decompose (1 with graphite)."], "members": [{"member": "Rh(100)", "note": "With shared crowding, 0 K. The precursor's own deposition leaves 50 K of rev-vdW-DF2's window if its carbon can also become graphite with no barrier. At 350 °C rev-vdW-DF2 favours solid C after RhCp(CO)2, by 1.06 eV an atom. The model keeps such atoms on top, for another dose to remove, so a real film may be less pure, or that solid. As the precursor lands, a ligand already lets go of much of its hold on the metal, so its binding includes that, and its first barriers aren't those of the whole molecule. Whether a search finds such a form is partly chance, and can make similar precursors' binding differ by over 2 eV. The precursor's carbon has no sink in the model's main runs, so any that stays shuts the face, and limits the growth by assumption. A lack of deposition by the precursor alone, or a window's upper end, is therefore no sign that it's stable. In the other limit, if its carbon can also become graphite with no barrier, which may be too easy, the precursor alone first goes on depositing at 250 °C in rev-vdW-DF2. Only bare C atoms and chains become graphite, so any other fragments can jam the face, and delay that by over 100 K. ", "rev-vdW-DF2": 150.0, "r²SCAN+rVV10": 250.0, "optB88-vdW": 50.0, "RPBE": 25.0}, {"member": "Rh(111)", "note": "With shared crowding, 100 K. At 350 °C rev-vdW-DF2 favours solid C after RhCp(CO)2, by 1.09 eV an atom. The model keeps such atoms on top, for another dose to remove, so a real film may be less pure, or that solid. The precursor's carbon has no sink in the model's main runs, so any that stays shuts the face, and limits the growth by assumption. A lack of deposition by the precursor alone, or a window's upper end, is therefore no sign that it's stable. In the other limit, if its carbon can also become graphite with no barrier, which may be too easy, the precursor alone first goes on depositing at 400 °C in rev-vdW-DF2. Only bare C atoms and chains become graphite, so any other fragments can jam the face, and delay that by over 100 K. ", "rev-vdW-DF2": 150.0, "r²SCAN+rVV10": 250.0, "optB88-vdW": 100.0, "RPBE": 25.0}, {"member": "Rh(211)", "note": "With shared crowding, 25 K. The precursor's own deposition leaves 50 K of rev-vdW-DF2's window if its carbon can also become graphite with no barrier. At 350 °C rev-vdW-DF2 favours solid C after RhCp(CO)2, by 1.16 eV an atom. The model keeps such atoms on top, for another dose to remove, so a real film may be less pure, or that solid. In the model all sites are alike, and each fragment and top has the best place that was found, so on this face every site can act as the step's edge, and the terraces have no paths of their own. As the precursor lands, a ligand already lets go of much of its hold on the metal, so its binding includes that, and its first barriers aren't those of the whole molecule. Whether a search finds such a form is partly chance, and can make similar precursors' binding differ by over 2 eV. The precursor's carbon has no sink in the model's main runs, so any that stays shuts the face, and limits the growth by assumption. A lack of deposition by the precursor alone, or a window's upper end, is therefore no sign that it's stable. In the other limit, if its carbon can also become graphite with no barrier, which may be too easy, the precursor alone first goes on depositing at 350 °C in rev-vdW-DF2. Only bare C atoms and chains become graphite, so any other fragments can jam the face, and delay that by over 100 K. At 325 °C in r²SCAN+rVV10 the cycles don't settle, but swing, and their mean is given. Such swings need the model's uniform layer, and may not be real.", "rev-vdW-DF2": 125.0, "r²SCAN+rVV10": 150.0, "optB88-vdW": 125.0, "RPBE": 250.0}], "agreement": {"margin": 25.0, "all methods but RPBE": {"on_each_member's_sign": {"agree": 3, "disagree": 0}, "on_each_pair's_order": {"agree": 0, "disagree": 1, "too_close_to_tell": 2}}, "all methods": {"on_each_member's_sign": {"agree": 1, "disagree": 0, "too_close_to_tell": 2}, "on_each_pair's_order": {"agree": 0, "disagree": 2, "too_close_to_tell": 1}}, "r²SCAN+rVV10 against rev-vdW-DF2": {"on_each_member's_sign": {"agree": 3, "disagree": 0}, "on_each_pair's_order": {"agree": 0, "disagree": 0, "too_close_to_tell": 3}, "mean_difference": 75.0, "mean_absolute_difference_as_percent_of_the_mean_size": 52.9, "mean_absolute_difference_in_changes_between_members_as_percent_of_their_mean_size": null}, "optB88-vdW against rev-vdW-DF2": {"on_each_member's_sign": {"agree": 3, "disagree": 0}, "on_each_pair's_order": {"agree": 0, "disagree": 0, "too_close_to_tell": 3}, "mean_difference": -50.0, "mean_absolute_difference_as_percent_of_the_mean_size": 35.3, "mean_absolute_difference_in_changes_between_members_as_percent_of_their_mean_size": null}, "RPBE against rev-vdW-DF2": {"on_each_member's_sign": {"agree": 1, "disagree": 0, "too_close_to_tell": 2}, "on_each_pair's_order": {"agree": 0, "disagree": 0, "too_close_to_tell": 3}, "mean_difference": -41.7, "mean_absolute_difference_as_percent_of_the_mean_size": 88.2, "mean_absolute_difference_in_changes_between_members_as_percent_of_their_mean_size": null}}}]}